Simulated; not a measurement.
{"material": "R-3m Y₂C(0001) on Pbcn MgNb₂O₆(100)", "family": "metals on semiconductors and insulators", "design": {"substrate": "MgNb2O6", "film": "Y2C", "fit": 1}, "method": "One abrupt interface between two stoichiometric slabs in vacuum, at 0 K, with the film strained to the substrate. Indices are on the axes of each space group's standard setting. Each crystal was relaxed beforehand in r²SCAN+rVV10 in VASP. The learned potential PET-MAD ranked its faces and endings, and with D3 chose the arrangement, and but for magnetic metals and some other magnets set the film's thinning and inner displacements and each slab's far face, which DFT holds as they are. r²SCAN+rVV10 in our DFT code (PAW, 480 eV, dipole correction) relaxed up to 6 Å on each side of the interface, and the same atoms of each slab alone, for up to three pairs of endings. The values are those of the pair with the highest work of separation less the cost of its two cuts, which is the potential's less what the bare slabs gain in DFT. Band edges are those of the unstrained bulk crystals in HSE06, plus any spin–orbit shift from r²SCAN in VASP, lined up by the atoms' potentials in each slab's middle, and followed to the interface along any field there.", "check_against_measurements": {"summary": "The barriers were compared with published measurements on 249 pairs, whatever face was measured and with a pair's two barriers related by its measured gap, and were 0.45 eV off for electrons and 0.53 for holes (root mean square), with the largest misses on wide gaps. Their differences between two substrates under one metal beat predicting none, though for electrons only narrowly without the gaps of over 5 eV, but those between two metals on one substrate didn't: they were 0.44 eV off against 0.38, though 70% of those measured at 0.2 eV or more had the right sign. The works were compared with those of 62 pairs, mostly from liquid drops on ceramics or glass and then raised by 28% (the median by which the solid metals' calculated surface energies exceed their liquids' measured surface tensions), and were 0.76 J/m² too high on average, most of all on nitrides, SiC and diamond, and their differences were worse than predicting none (1.04 against 0.54 J/m²). The dipole is unchecked. Where two metals' barriers were calculated to differ by 0.65 eV or more, the measured difference was typically a third of that, so a ranking of metals is the calculation's, and may not hold in real contacts. The 25 electron barriers that were calculated at 0.6 eV or less, with 1.5 eV or more for holes, were 0.5 eV too low on average. About a fifth of the library was added after this comparison: most of its magnets, ordered alloys and semimetals, every crystal of over 24 atoms, and those with Pr, Nd or a noble gas. Eleven electron barriers with those metals, seven of them Cr's, were then 0.77 eV off, or 0.43 without Cr on BN, which was 2.2 eV too low. Three more were stopped unfinished.", "properties": {"electron barrier": {"bar": "missed, with an error in a change of substrate of 0.63 eV, against a bar of 0.40 and 1.31 for predicting no change", "least_change_taken_as_resolved": "0.65 eV"}, "hole barrier": {"bar": "missed, with an error in a change of substrate of 0.80 eV, against a bar of 0.40 and 1.71 for predicting no change", "least_change_taken_as_resolved": "0.8 eV"}}, "failed": {"a barrier's change between two metals on one substrate": "an error of 0.44 eV, against a bar of 0.40 and 0.38 for predicting no change", "work of separation": "an error in a change of 1.04 J/m², against a bar of 0.45 and 0.54 for predicting no change"}}, "known_limit": "Against measurements of liquid metals on crystals with a gap, this method's works of separation did worse than predicting no change. They are those of ideal, clean faces, and can be many times the measured ones, above all on diamond, SiC and nitrides.", "warnings": ["Only those faces of MgNb₂O₆ that have small cells were tried, so it may have one of lower energy.", "Nothing tests how far the two crystals would react in time, or whether this interface could be grown. Other faces, endings or oxygen contents can give very different values."], "caution": "Some of these results are doubtful; see the notes after them.", "substrate": {"formula": "MgNb2O6", "space_group": "Pbcn", "lattice_lengths_A": [14.157, 5.684, 5.014], "face": "(100)", "cells_in_the_ending": 1, "outer_planes_before_relaxing": "Mg, O₄ at 1.2 Å, Nb₂ at 2.3 Å (the cut goes through a plane of Mg₂, and leaves it partly filled, with Mg)", "on_the_relaxed_bare_face": "each element's outermost atom lies at a depth of 0.0 Å for Mg, 0.4 Å for O and 1.5 Å for Nb", "hse06_gap_eV": 5.18, "r2scan_rvv10_gap_without_spin_orbit_coupling_eV": 4.09, "spin_orbit_coupling_included": true, "bare_ionisation_energy_eV": 6.73, "bare_electron_affinity_eV": 1.55}, "film": {"formula": "Y2C", "space_group": "R-3m", "lattice_lengths_A": [3.61, 3.61, 18.305], "face": "(0001)", "cells_in_the_ending": 1, "outer_planes_before_relaxing": "Y, C at 1.3 Å, Y at 2.7 Å", "on_the_relaxed_bare_face": "each element's outermost atom lies at a depth of 0.0 Å for Y and 1.2 Å for C", "note": "The lattice lengths are the unstrained crystal's, and the bare levels the strained film's.", "bare_work_function_eV": 3.95}, "fit": "10 cells of Y₂C(0001) on 4 of MgNb₂O₆(100), with [2-1-10] along [01-1], in 114.0 Å² and 276 atoms; the film is strained by +5.0% and −3.8% in the plane and −0.2% along its normal", "values": {"electron_barrier_eV": 0.8, "hole_barrier_eV": 4.38, "work_of_separation_J_per_m2": 3.38, "shortest_distance_across_A": 2.1, "interface_dipole_eV": 1.6}, "standard_errors": {}, "definitions": {"electron_barrier_eV": "The substrate's conduction edge less the Fermi level.", "hole_barrier_eV": "The Fermi level less the substrate's valence edge.", "work_of_separation_J_per_m2": "The energy to part the interface into two relaxed slabs, with the film still strained.", "shortest_distance_across_A": "The shortest distance between an atom of the substrate and one of the film.", "interface_dipole_eV": "How far joining raises the film's levels against the substrate's, from where a common vacuum level puts them."}, "search": ["the learned potential PET-MAD, with D3's dispersion, relaxed 32 placings, and has a work of separation of 3.50 J/m² for this one", "MgNb₂O₆ ends, before relaxing and in one cell of its face, in Mg, O₄ at 1.2 Å, Nb₂ at 2.3 Å (the cut goes through a plane of Mg₂, and leaves it partly filled, with Mg)", "Y₂C ends, before relaxing and in one cell of its face, in Y, C at 1.3 Å, Y at 2.7 Å"], "other_endings": [], "bonding": "shortest distance across 2.10 Å (Y–O, the film's atom first); contacts within 1.17 times their covalent radii and 0.7 Å of both atoms' shortest: Y–O 25.4 per nm² at 2.10–2.81 Å", "structure": {"cell_A": [[5.014, 5.684, 0.0], [-10.029, 11.369, 0.0], [0.0, 0.0, 44.8]], "symbols": "Mg O O O O Nb Nb O O O O Nb Nb O O O O Mg Mg O O O O Nb Nb O O O O Nb Nb O O O O Mg Mg O O O O Nb Nb O O O O Nb Nb O O O O Mg Mg O O O O Nb Nb O O O O Nb Nb O O O O Mg Mg O O O O Nb Nb O O O O Nb Nb O O O O Mg Mg O O O O Nb Nb O O O O Nb Nb O O O O Mg Mg O O O O Nb Nb O O O O Nb Nb O O O O Mg Mg O O O O Nb Nb O O O O Nb Nb O O O O Mg Mg O O O O Nb Nb O O O O Nb Nb O O O O Mg Mg O O O O Nb Nb O O O O Nb Nb O O O O Mg Mg O O O O Nb Nb O O O O Nb Nb O O O O Mg Mg O O O O Nb Nb O O O O Nb Nb O O O O Mg Y C Y Y C Y Y C Y Y C Y Y C Y Y C Y Y C Y Y C Y Y C Y Y C Y Y C Y Y C Y Y C Y Y C Y Y C Y Y C Y Y C Y Y C Y Y C Y Y C Y", "substrate_atoms": 216, "positions_from_the_learned_potential_A": [[-1.02, 9.82, 7.26], [-1.82, 8.12, 7.6], [-4.35, 9.11, 7.78], [-4.96, 5.99, 7.82], [-2.35, 11.0, 7.88], [-1.31, 6.88, 8.77], [-3.79, 10.34, 8.94], [-2.96, 6.49, 10.0], [-0.44, 10.65, 10.08], [-0.4, 7.83, 10.22], [-2.89, 9.25, 10.26], [-3.78, 7.49, 11.45], [-1.26, 9.57, 11.46], [-2.15, 7.93, 12.36], [-4.65, 9.13, 12.36], [-4.57, 6.33, 12.59], [-2.07, 10.72, 12.59], [-1.25, 6.62, 13.71], [-3.76, 10.43, 13.71], [-0.44, 10.72, 14.83], [-2.95, 6.33, 14.83], [-2.87, 9.13, 15.05], [-0.36, 7.93, 15.05], [-1.24, 9.57, 15.96], [-3.75, 7.48, 15.96], [-4.61, 9.23, 17.16], [-2.1, 7.82, 17.16], [-2.1, 10.67, 17.33], [-4.61, 6.39, 17.33], [-3.75, 10.32, 18.53], [-1.24, 6.73, 18.53], [-0.36, 10.77, 19.44], [-2.87, 6.28, 19.44], [-2.95, 9.17, 19.67], [-0.44, 7.88, 19.67], [-3.76, 7.59, 20.79], [-1.25, 9.46, 20.79], [-2.07, 7.88, 21.91], [-4.57, 9.17, 21.91], [-4.65, 6.28, 22.13], [-2.15, 10.77, 22.13], [-1.34, 6.72, 23.09], [-3.8, 10.4, 22.92], [-2.87, 6.48, 24.36], [-0.23, 10.7, 24.37], [-0.31, 7.76, 24.38], [-2.86, 9.43, 24.43], [-3.64, 7.94, 25.65], [-1.12, 9.2, 25.64], [-1.9, 7.95, 27.03], [-4.37, 9.46, 27.0], [-4.31, 6.58, 27.07], [-1.84, 10.69, 26.68], [-3.46, 10.87, 25.74], [-6.03, 9.82, 7.26], [-6.83, 8.12, 7.6], [-4.35, 14.8, 7.78], [-4.96, 11.68, 7.82], [-7.37, 11.0, 7.88], [-1.31, 12.56, 8.77], [-8.81, 10.34, 8.94], [-2.96, 12.18, 10.0], [-5.46, 10.65, 10.08], [-5.41, 7.83, 10.22], [-7.9, 9.25, 10.26], [-3.78, 13.17, 11.45], [-6.28, 9.57, 11.46], [-2.15, 13.61, 12.36], [-4.65, 14.81, 12.36], [-4.57, 12.01, 12.59], [-7.08, 10.72, 12.59], [-1.25, 12.31, 13.71], [-8.78, 10.43, 13.71], [-5.46, 10.72, 14.83], [-2.95, 12.01, 14.83], [-7.88, 9.13, 15.05], [-5.37, 7.93, 15.05], [-6.26, 9.57, 15.96], [-3.75, 13.16, 15.96], [-4.61, 14.91, 17.16], [-2.1, 13.51, 17.16], [-7.12, 10.67, 17.33], [-4.61, 12.07, 17.33], [-8.77, 10.32, 18.53], [-1.24, 12.42, 18.53], [-5.37, 10.77, 19.44], [-2.87, 11.97, 19.44], [-7.96, 9.17, 19.67], [-5.46, 7.88, 19.67], [-3.76, 13.27, 20.79], [-6.27, 9.46, 20.79], [-2.07, 13.57, 21.91], [-4.57, 14.86, 21.91], [-4.65, 11.97, 22.13], [-7.16, 10.77, 22.13], [-1.31, 12.44, 23.11], [-8.87, 10.39, 22.98], [-2.88, 12.15, 24.28], [-5.21, 10.69, 24.42], [-5.31, 7.83, 24.38], [-7.87, 9.43, 24.54], [-3.83, 13.58, 25.55], [-5.97, 9.32, 25.7], [-6.95, 7.92, 26.6], [-4.38, 15.03, 26.9], [-4.29, 12.28, 26.79], [-6.89, 10.54, 27.16], [-8.58, 10.8, 25.9], [-6.03, 15.51, 7.26], [-6.83, 13.8, 7.6], [0.67, 3.43, 7.78], [0.05, 0.31, 7.82], [2.66, 5.32, 7.88], [-6.32, 12.56, 8.77], [1.22, 4.66, 8.94], [-7.97, 12.18, 10.0], [-5.46, 16.33, 10.08], [-5.41, 13.52, 10.22], [2.13, 3.56, 10.26], [1.23, 1.8, 11.45], [-6.28, 15.26, 11.46], [-7.16, 13.61, 12.36], [0.36, 3.44, 12.36], [0.44, 0.64, 12.59], [2.95, 5.04, 12.59], [-6.27, 12.31, 13.71], [1.25, 4.75, 13.71], [-5.46, 16.41, 14.83], [-7.96, 12.01, 14.83], [2.15, 3.44, 15.05], [-5.37, 13.61, 15.05], [-6.26, 15.26, 15.96], [1.26, 1.79, 15.96], [0.4, 3.54, 17.16], [-7.12, 13.51, 17.16], [2.91, 4.98, 17.33], [0.4, 0.7, 17.33], [1.26, 4.64, 18.53], [-6.26, 12.42, 18.53], [-5.37, 16.45, 19.44], [-7.88, 11.97, 19.44], [2.07, 3.49, 19.67], [-5.46, 13.57, 19.67], [1.25, 1.9, 20.79], [-6.27, 15.15, 20.79], [-7.08, 13.57, 21.91], [0.44, 3.49, 21.91], [0.36, 0.6, 22.13], [2.87, 5.08, 22.13], [-6.34, 12.37, 23.01], [1.18, 4.73, 22.92], [-7.85, 12.1, 24.43], [-5.21, 16.37, 24.43], [-5.43, 13.49, 24.34], [2.16, 3.76, 24.44], [1.59, 2.17, 25.66], [-6.14, 14.91, 25.67], [-6.91, 13.51, 27.04], [0.55, 3.62, 26.6], [0.65, 0.9, 26.99], [3.04, 4.79, 27.2], [1.47, 5.16, 25.75], [-1.02, 4.14, 7.26], [-1.82, 2.43, 7.6], [0.67, 9.11, 7.78], [0.05, 5.99, 7.82], [-2.35, 5.32, 7.88], [3.71, 6.88, 8.77], [-3.79, 4.66, 8.94], [2.06, 6.49, 10.0], [-0.44, 4.96, 10.08], [-0.4, 2.15, 10.22], [-2.89, 3.56, 10.26], [1.23, 7.49, 11.45], [-1.26, 3.89, 11.46], [2.87, 7.93, 12.36], [0.36, 9.13, 12.36], [0.44, 6.33, 12.59], [-2.07, 5.04, 12.59], [3.76, 6.62, 13.71], [-3.76, 4.75, 13.71], [-0.44, 5.04, 14.83], [2.07, 6.33, 14.83], [-2.87, 3.44, 15.05], [-0.36, 2.24, 15.05], [-1.24, 3.89, 15.96], [1.26, 7.48, 15.96], [0.4, 9.23, 17.16], [2.91, 7.82, 17.16], [-2.1, 4.98, 17.33], [0.4, 6.39, 17.33], [-3.75, 4.64, 18.53], [3.77, 6.73, 18.53], [-0.36, 5.08, 19.44], [2.15, 6.28, 19.44], [-2.95, 3.49, 19.67], [-0.44, 2.2, 19.67], [1.25, 7.59, 20.79], [-1.25, 3.78, 20.79], [2.95, 7.88, 21.91], [0.44, 9.17, 21.91], [0.36, 6.28, 22.13], [-2.15, 5.08, 22.13], [3.71, 6.76, 23.11], [-3.85, 4.75, 22.91], [2.23, 6.46, 24.41], [-0.2, 5.02, 24.33], [-0.33, 2.17, 24.46], [-2.94, 3.8, 24.43], [1.38, 7.96, 25.67], [-1.24, 3.69, 25.57], [-2.04, 2.55, 27.08], [0.57, 9.42, 26.98], [0.85, 6.52, 26.91], [-1.87, 5.11, 26.6], [-3.73, 5.24, 25.76], [3.49, 6.86, 37.54], [1.98, 8.19, 36.25], [1.46, 6.12, 34.87], [2.07, 8.13, 31.24], [1.48, 6.11, 30.05], [3.68, 6.63, 28.36], [-1.02, 10.84, 37.54], [-2.54, 12.17, 36.25], [-3.05, 10.1, 34.87], [-2.48, 12.11, 31.26], [-3.05, 10.07, 30.1], [-0.75, 11.04, 28.46], [-2.53, 4.58, 37.54], [-4.04, 5.92, 36.25], [0.46, 9.53, 34.87], [-3.97, 5.88, 31.3], [0.53, 9.54, 30.05], [-2.5, 4.36, 28.57], [0.98, 4.02, 37.54], [-0.53, 5.35, 36.25], [-1.04, 3.27, 34.87], [-0.47, 5.33, 31.28], [-0.94, 3.29, 30.02], [1.15, 4.13, 28.68], [-7.04, 8.56, 37.54], [-8.55, 9.9, 36.25], [-4.05, 13.51, 34.87], [-8.53, 9.86, 31.38], [-4.05, 13.45, 30.08], [-7.16, 8.68, 28.67], [-3.53, 7.99, 37.54], [-5.04, 9.33, 36.25], [-5.56, 7.25, 34.87], [-5.0, 9.26, 31.39], [-5.56, 7.29, 30.03], [-3.49, 7.98, 28.68], [-0.02, 7.43, 37.54], [-1.53, 8.76, 36.25], [-2.05, 6.68, 34.87], [-1.45, 8.77, 31.3], [-2.01, 6.69, 30.1], [-0.13, 7.5, 28.56], [-8.04, 11.97, 37.54], [0.47, 1.94, 36.25], [-5.06, 16.92, 34.87], [0.51, 1.89, 31.28], [-5.0, 16.85, 30.07], [-7.89, 12.02, 28.63], [-4.53, 11.41, 37.54], [-6.05, 12.74, 36.25], [-6.56, 10.66, 34.87], [-5.99, 12.71, 31.42], [-6.53, 10.66, 30.23], [-4.6, 11.22, 28.69], [-5.53, 14.82, 37.54], [2.98, 4.78, 36.25], [-7.56, 14.07, 34.87], [3.04, 4.81, 31.36], [-7.54, 14.1, 30.17], [-5.61, 14.72, 28.72]], "relaxed_positions_A": [[-1.02, 9.82, 7.26], [-1.82, 8.12, 7.6], [-4.35, 9.11, 7.78], [-4.96, 5.99, 7.82], [-2.35, 11.0, 7.88], [-1.31, 6.88, 8.77], [-3.79, 10.34, 8.94], [-2.96, 6.49, 10.0], [-0.44, 10.65, 10.08], [-0.4, 7.83, 10.22], [-2.89, 9.25, 10.26], [-3.78, 7.49, 11.45], [-1.26, 9.57, 11.46], [-2.15, 7.93, 12.36], [-4.65, 9.13, 12.36], [-4.57, 6.33, 12.59], [-2.07, 10.72, 12.59], [-1.25, 6.62, 13.71], [-3.76, 10.43, 13.71], [-0.44, 10.72, 14.83], [-2.95, 6.33, 14.83], [-2.87, 9.13, 15.05], [-0.36, 7.93, 15.05], [-1.24, 9.57, 15.96], [-3.75, 7.48, 15.96], [-4.61, 9.23, 17.16], [-2.1, 7.82, 17.16], [-2.1, 10.67, 17.33], [-4.61, 6.39, 17.33], [-3.75, 10.32, 18.53], [-1.24, 6.73, 18.53], [-0.36, 10.77, 19.44], [-2.87, 6.28, 19.44], [-2.95, 9.17, 19.67], [-0.44, 7.88, 19.67], [-3.76, 7.59, 20.79], [-1.25, 9.46, 20.79], [-2.07, 7.88, 21.91], [-4.57, 9.17, 21.91], [-4.65, 6.28, 22.13], [-2.15, 10.77, 22.13], [-1.33, 6.74, 23.14], [-3.77, 10.38, 22.94], [-2.88, 6.49, 24.36], [-0.26, 10.72, 24.36], [-0.28, 7.73, 24.38], [-2.87, 9.48, 24.46], [-3.63, 7.98, 25.68], [-1.12, 9.18, 25.67], [-1.89, 7.97, 27.09], [-4.35, 9.48, 27.01], [-4.32, 6.6, 27.1], [-1.85, 10.7, 26.69], [-3.46, 10.91, 25.76], [-6.03, 9.82, 7.26], [-6.83, 8.12, 7.6], [-4.35, 14.8, 7.78], [-4.96, 11.68, 7.82], [-7.37, 11.0, 7.88], [-1.31, 12.56, 8.77], [-8.81, 10.34, 8.94], [-2.96, 12.18, 10.0], [-5.46, 10.65, 10.08], [-5.41, 7.83, 10.22], [-7.9, 9.25, 10.26], [-3.78, 13.17, 11.45], [-6.28, 9.57, 11.46], [-2.15, 13.61, 12.36], [-4.65, 14.81, 12.36], [-4.57, 12.01, 12.59], [-7.08, 10.72, 12.59], [-1.25, 12.31, 13.71], [-8.78, 10.43, 13.71], [-5.46, 10.72, 14.83], [-2.95, 12.01, 14.83], [-7.88, 9.13, 15.05], [-5.37, 7.93, 15.05], [-6.26, 9.57, 15.96], [-3.75, 13.16, 15.96], [-4.61, 14.91, 17.16], [-2.1, 13.51, 17.16], [-7.12, 10.67, 17.33], [-4.61, 12.07, 17.33], [-8.77, 10.32, 18.53], [-1.24, 12.42, 18.53], [-5.37, 10.77, 19.44], [-2.87, 11.97, 19.44], [-7.96, 9.17, 19.67], [-5.46, 7.88, 19.67], [-3.76, 13.27, 20.79], [-6.27, 9.46, 20.79], [-2.07, 13.57, 21.91], [-4.57, 14.86, 21.91], [-4.65, 11.97, 22.13], [-7.16, 10.77, 22.13], [-1.29, 12.46, 23.14], [-8.87, 10.4, 22.99], [-2.89, 12.18, 24.27], [-5.21, 10.72, 24.4], [-5.32, 7.83, 24.36], [-7.87, 9.44, 24.54], [-3.82, 13.6, 25.57], [-5.93, 9.34, 25.69], [-6.95, 7.94, 26.57], [-4.33, 15.03, 26.94], [-4.3, 12.31, 26.8], [-6.85, 10.57, 27.16], [-8.54, 10.8, 25.93], [-6.03, 15.51, 7.26], [-6.83, 13.8, 7.6], [0.67, 3.43, 7.78], [0.05, 0.31, 7.82], [2.66, 5.32, 7.88], [-6.32, 12.56, 8.77], [1.22, 4.66, 8.94], [-7.97, 12.18, 10.0], [-5.46, 16.33, 10.08], [-5.41, 13.52, 10.22], [2.13, 3.56, 10.26], [1.23, 1.8, 11.45], [-6.28, 15.26, 11.46], [-7.16, 13.61, 12.36], [0.36, 3.44, 12.36], [0.44, 0.64, 12.59], [2.95, 5.04, 12.59], [-6.27, 12.31, 13.71], [1.25, 4.75, 13.71], [-5.46, 16.41, 14.83], [-7.96, 12.01, 14.83], [2.15, 3.44, 15.05], [-5.37, 13.61, 15.05], [-6.26, 15.26, 15.96], [1.26, 1.79, 15.96], [0.4, 3.54, 17.16], [-7.12, 13.51, 17.16], [2.91, 4.98, 17.33], [0.4, 0.7, 17.33], [1.26, 4.64, 18.53], [-6.26, 12.42, 18.53], [-5.37, 16.45, 19.44], [-7.88, 11.97, 19.44], [2.07, 3.49, 19.67], [-5.46, 13.57, 19.67], [1.25, 1.9, 20.79], [-6.27, 15.15, 20.79], [-7.08, 13.57, 21.91], [0.44, 3.49, 21.91], [0.36, 0.6, 22.13], [2.87, 5.08, 22.13], [-6.31, 12.37, 23.02], [1.18, 4.74, 22.93], [-7.84, 12.11, 24.42], [-5.21, 16.37, 24.42], [-5.47, 13.46, 24.39], [2.14, 3.77, 24.45], [1.59, 2.19, 25.66], [-6.15, 14.94, 25.68], [-6.92, 13.5, 27.02], [0.54, 3.6, 26.58], [0.64, 0.89, 26.97], [3.03, 4.79, 27.2], [1.45, 5.18, 25.76], [-1.02, 4.14, 7.26], [-1.82, 2.43, 7.6], [0.67, 9.11, 7.78], [0.05, 5.99, 7.82], [-2.35, 5.32, 7.88], [3.71, 6.88, 8.77], [-3.79, 4.66, 8.94], [2.06, 6.49, 10.0], [-0.44, 4.96, 10.08], [-0.4, 2.15, 10.22], [-2.89, 3.56, 10.26], [1.23, 7.49, 11.45], [-1.26, 3.89, 11.46], [2.87, 7.93, 12.36], [0.36, 9.13, 12.36], [0.44, 6.33, 12.59], [-2.07, 5.04, 12.59], [3.76, 6.62, 13.71], [-3.76, 4.75, 13.71], [-0.44, 5.04, 14.83], [2.07, 6.33, 14.83], [-2.87, 3.44, 15.05], [-0.36, 2.24, 15.05], [-1.24, 3.89, 15.96], [1.26, 7.48, 15.96], [0.4, 9.23, 17.16], [2.91, 7.82, 17.16], [-2.1, 4.98, 17.33], [0.4, 6.39, 17.33], [-3.75, 4.64, 18.53], [3.77, 6.73, 18.53], [-0.36, 5.08, 19.44], [2.15, 6.28, 19.44], [-2.95, 3.49, 19.67], [-0.44, 2.2, 19.67], [1.25, 7.59, 20.79], [-1.25, 3.78, 20.79], [2.95, 7.88, 21.91], [0.44, 9.17, 21.91], [0.36, 6.28, 22.13], [-2.15, 5.08, 22.13], [3.71, 6.78, 23.15], [-3.84, 4.75, 22.92], [2.24, 6.47, 24.4], [-0.22, 5.03, 24.33], [-0.35, 2.18, 24.45], [-2.98, 3.85, 24.48], [1.36, 8.01, 25.7], [-1.28, 3.71, 25.6], [-2.03, 2.59, 27.12], [0.58, 9.43, 27.05], [0.84, 6.52, 26.95], [-1.89, 5.14, 26.62], [-3.77, 5.26, 25.79], [3.49, 6.89, 37.43], [1.98, 8.22, 36.15], [1.46, 6.14, 34.76], [2.05, 8.15, 31.24], [1.45, 6.12, 30.09], [3.67, 6.63, 28.31], [-1.02, 10.87, 37.43], [-2.54, 12.2, 36.15], [-3.05, 10.12, 34.76], [-2.51, 12.12, 31.26], [-3.13, 10.09, 30.13], [-0.74, 11.06, 28.44], [-2.53, 4.61, 37.43], [-4.04, 5.95, 36.15], [0.46, 9.55, 34.76], [-4.0, 5.9, 31.32], [0.49, 9.56, 30.09], [-2.53, 4.37, 28.58], [0.98, 4.04, 37.43], [-0.53, 5.38, 36.15], [-1.04, 3.3, 34.76], [-0.5, 5.35, 31.31], [-0.95, 3.34, 30.04], [1.11, 4.17, 28.69], [-7.04, 8.59, 37.43], [-8.55, 9.92, 36.15], [-4.05, 13.53, 34.76], [-8.56, 9.87, 31.37], [-4.08, 13.48, 30.06], [-7.21, 8.68, 28.65], [-3.53, 8.02, 37.43], [-5.04, 9.36, 36.15], [-5.56, 7.28, 34.76], [-5.04, 9.27, 31.39], [-5.6, 7.31, 30.02], [-3.48, 8.0, 28.7], [-0.02, 7.45, 37.43], [-1.53, 8.79, 36.15], [-2.05, 6.71, 34.76], [-1.48, 8.79, 31.32], [-2.05, 6.72, 30.13], [-0.13, 7.52, 28.58], [-8.04, 12.0, 37.43], [0.47, 1.97, 36.15], [-5.06, 16.94, 34.76], [0.48, 1.91, 31.27], [-5.03, 16.88, 30.06], [-7.91, 12.04, 28.63], [-4.53, 11.43, 37.43], [-6.05, 12.77, 36.15], [-6.56, 10.69, 34.76], [-6.02, 12.71, 31.4], [-6.58, 10.68, 30.21], [-4.66, 11.2, 28.67], [-5.53, 14.84, 37.43], [2.98, 4.81, 36.15], [-7.56, 14.1, 34.76], [3.02, 4.82, 31.35], [-7.56, 14.1, 30.12], [-5.63, 14.73, 28.7]], "largest_force_eV_per_A": 0.067}, "notes_on_the_results": {"warnings": ["MgNb₂O₆'s bare levels, and so the dipole, are those of its partly filled plane, and may be far from a real surface's. So may the line-up, where the crystals hardly bond.", "The joined cell has rearranged, moving an atom of Mg in MgNb₂O₆ by 2.2 Å, and another search could end elsewhere."]}, "run_times": ["structure search with the learned potential PET-MAD and D3 (276 atoms): 679 s on 16 vCPUs (AMD EPYC).", "r²SCAN+rVV10 potentials and edges of a bulk crystal in our DFT code (36 atoms): 7 s on 16 vCPUs (AMD EPYC).", "HSE06 band edges of a bulk crystal in our DFT code (36 atoms): 15 s on 60 vCPUs (AMD EPYC).", "r²SCAN+rVV10 relaxation of a slab in our DFT code, 2 runs (216 to 276 atoms): 204 to 1,062 s each on 16 vCPUs (Intel Xeon).", "r²SCAN+rVV10 single point of a slab in our DFT code, 2 runs (216 to 276 atoms): 206 to 567 s each on 16 vCPUs (AMD EPYC).", "r²SCAN+rVV10 relaxation of a slab in our DFT code (60 atoms): 288 s on 16 vCPUs (Intel Xeon).", "r²SCAN+rVV10 single point of a slab in our DFT code (60 atoms): 84 s on 16 vCPUs (AMD EPYC)."]}